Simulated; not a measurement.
{"formula": "RaMg2Se3", "space_group": "Immm", "property": "band gap", "method": {"name": "HSE06, without phonons or spin–orbit coupling, but for the values that name the coupling", "program": "dft", "known_error": "In our tests on 150 semiconductors to which it gave 1 to 4 eV, HSE06 missed the measured gap by 0.3 eV on average, and was up to about 1 eV too narrow in ionic ones."}, "notes": ["The change that spin–orbit coupling makes to the gap is from HSE06 made self-consistent with it.", "Coordinates of k are in the reciprocal axes of the conventional cell.", "The remaining notes are on the crystal's structure and ground state.", "Nearly all the compounds of Ra from which the hull is built are copies of like elements' compounds, so a missing competing phase is likelier than usual."], "values": {"band_gap_eV": 2.65, "gap_type": "indirect", "valence_top_at": "Γ", "conduction_bottom_at": "zone-boundary point k = (0, 0, 1)", "least_direct_gap_eV": 2.92, "least_direct_gap_at": "Γ", "band_gap_with_spin_orbit_eV": 2.6, "least_direct_gap_with_spin_orbit_eV": 2.85}, "structure": {"cell": {"a": 4.321, "b": 5.497, "c": 13.601}, "sites": [["Ra", "2a", 0, 0, 0], ["Mg", "4i", 0, 0, 0.31], ["Se", "2c", 0.5, 0.5, 0], ["Se", "4j", 0.5, 0, 0.2012]], "relaxed_in": "r²SCAN+rVV10", "starting_structure": "a guess, made by putting other elements into another crystal's structure, with its cell estimated from like compounds, by learned potentials and a fit to DFT's volumes"}, "ground_state": {"method": "r²SCAN+rVV10", "program": "dft", "energy_above_hull_meV_per_atom": 18, "band_gap_eV": 2.23, "band_gap_with_spin_orbit_eV": 2.18, "magnetic_order": "none"}, "run_times": {"this_property": ["HSE06 single point with band energies (6 atoms, 72 k-points, bands at 3 k-points): 24 s on 16 vCPUs (Intel Xeon).", "HSE06 single point (6 atoms, 32 k-points): 7 s on 16 vCPUs (AMD EPYC).", "HSE06+SOC single point (6 atoms, 32 k-points): 3.0 min on 16 vCPUs (Intel Xeon).", "Together these used 55 vCPU-minutes."]}}